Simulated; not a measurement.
{"formula": "Sr2Rh4GeBi3", "space_group": "P-4m2", "property": "plasma frequency and Fermi velocity", "method": {"name": "r²SCAN", "program": "The DFT code and BoltzTraP2 26.3.1", "known_error": "In our tests on 28 metals, its plasma frequencies missed the measured ones by 13% in the median and were mostly too high, most of all in the magnets Fe and FeSn, at 1.7 and 2.6 times the measured."}, "notes": ["BoltzTraP2 interpolated the bands from 594 irreducible k-points. The sums over the Fermi surface are at 300 K, without spin–orbit coupling. The plasma frequency is Drude's, unscreened. All electrons are taken to have one mean free path λ, which isn't calculated. Correlations that make electrons heavier are left out.", "These are the figures of the magnetic order that is given, and can change much with that order."], "caution": "The crystal's structure or ground state is in some doubt; see the notes after the results.", "values": {"plasma_frequency_eV": 3.97, "rms_fermi_velocity_1e5_m_per_s": 4.95, "resistivity_times_mean_free_path_1e-16_ohm_m2": 16.0, "lowest_plasma_frequency_eV": 2.86, "highest_plasma_frequency_eV": 4.42, "resistivity_times_mean_free_path_along_best_axis_1e-16_ohm_m2": 12.4, "resistivity_times_mean_free_path_along_worst_axis_1e-16_ohm_m2": 38.6, "spin_polarisation_of_current_percent": 9}, "structure": {"cell": {"a": 4.583, "c": 10.836}, "sites": [["Sr", "2g", 0, 0.5, 0.2572], ["Rh", "1a", 0, 0, 0], ["Rh", "1b", 0.5, 0.5, 0], ["Rh", "2g", 0, 0.5, 0.6172], ["Ge", "1c", 0.5, 0.5, 0.5], ["Bi", "1d", 0, 0, 0.5], ["Bi", "2g", 0, 0.5, 0.8667]], "relaxed_in": "r²SCAN", "starting_structure": "a guess, made by putting other elements into a known structure and scaling its cell"}, "ground_state": {"method": "r²SCAN", "program": "dft", "energy_above_hull_meV_per_atom": 96, "magnetic_order": "ferromagnetic", "kind_of_order_is_decided_in_this_method": false}, "notes_on_the_results": {"notes": ["The plasma frequency is 4.42 eV in the ab plane and 2.86 along c, with a root mean square of 3.97.", "The resistivity times λ is 12.4 × 10⁻¹⁶ Ω m² in the ab plane and 38.6 along c, with a harmonic mean of 16.0.", "The mean plasma frequency is 2.93 eV for the majority spin and 2.68 eV for the minority spin, which add in squares. In these sums the two spins have 0.31 and 0.25 states per eV and atom, with root-mean-square velocities of 4.87 and 5.04 × 10⁵ m/s. With one relaxation time, the current's spin polarisation is 9%, in favour of the majority spin.", "The remaining notes are on the crystal's structure and ground state.", "The magnetic order is undecided, since the lowest states are too close to rank with confidence. DFT often gives a metal weak moments that the real one lacks, so this one's may not be real."]}, "run_times": {"this_property": ["r²SCAN single point with band energies, 7 runs (10 atoms, 512 k-points, spin-polarised): from 38 s (bands at 40 k-points) to 91 s (bands at 320 k-points) on 16 vCPUs (AMD EPYC), summing to 7.7 min.", "BoltzTraP2, band interpolation and Boltzmann transport, 4 runs (10 atoms, 17 bands): from 6 s (40 irreducible k-points) to 12 s (594 irreducible k-points) on 4 vCPUs (AMD EPYC), summing to 32 s.", "Together these used 2.1 vCPU-hours."]}}